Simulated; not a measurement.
{"series": "Wet etching by F⁻, with 3 further water molecules: M(OH)₂–OM(OH)₂", "what_changes": "the element M", "about": "These values are gathered from the members' own records, and the series may have further members that aren't given here. A pair of members is compared in the methods that have both. The methods disagree on it if two put it in opposite orders, each by more than any stated margin, and it's otherwise too close to tell if one is within that margin. Signs are counted likewise. A percentage is null where the mean size is within the margin. Agreement between methods doesn't show that they're right.", "quantities": [{"quantity": "the free-energy barrier at 25 °C, in kJ/mol, as the largest rise from the separate reactants, their complex or an intermediate", "methods_and_checks": ["Each cluster is a free molecule, whose name gives the bond that breaks after a dash, or as atoms 1 and 2 of its SMILES, and one step's rate isn't a film's etch rate. The functionals' values are def2-TZVPD single points by PySCF 2.15.1, in SMD water unless another continuum is named, on B3LYP-D4's structures, which a learned potential proposed, and with B3LYP-D4's vibrations. Any CCSD(T) is Psi4 1.11's DLPNO, with MP2's correction to the basis limit and ωB97M-V's solvation. The separate reactants are the cluster alone, and the etchant with its waters, each at 1 mol/L but for water, which is pure. Every method's barrier is along the path whose top is the lowest found by ωB97M-V, though it may start from a minimum beside that path, and every method's highest free energy is on that same path, which needn't be the lowest by the other methods. These calculations missed their check against measurements. ωB97M-V's barriers are 13 kJ/mol (17%) off on average for molecules in water, and order 49 of 53 clearly different pairs rightly, but its differences are about as far off as the measured ones are large. Against films' etch rates it's 27 kJ/mol (30%) off for Si, Ge and their compounds, and 44 (54%) too low for metals' oxides. It orders only 24 of 35 clear pairs of films rightly, and wrongly makes nitride faster than silica in dilute HF, and Ge slower than Si in H₂O₂."], "members": [{"member": "As(OH)₂–OAs(OH)₂", "note": "Associative. Its record lists a doubt.", "ωB97M-V": 63.3, "PBE0-D3(BJ)": 62.0, "r²SCAN-D4": 51.4, "LC-ωPBE-D3(BJ)": 67.7, "ωB97M-V in C-PCM": 51.6}, {"member": "Sb(OH)₂–OSb(OH)₂", "note": "Associative.", "ωB97M-V": 66.0, "PBE0-D3(BJ)": 55.6, "r²SCAN-D4": 45.8, "LC-ωPBE-D3(BJ)": 68.1, "ωB97M-V in C-PCM": 43.7}], "agreement": {"margin": 4.0, "all methods": {"on_each_member's_sign": {"agree": 2, "disagree": 0}, "on_each_pair's_order": {"agree": 0, "disagree": 0, "too_close_to_tell": 1}}, "PBE0-D3(BJ) against ωB97M-V": {"on_each_member's_sign": {"agree": 2, "disagree": 0}, "on_each_pair's_order": {"agree": 0, "disagree": 0, "too_close_to_tell": 1}, "mean_difference": -5.85, "mean_absolute_difference_as_percent_of_the_mean_size": 9.0, "mean_absolute_difference_in_changes_between_members_as_percent_of_their_mean_size": null}, "r²SCAN-D4 against ωB97M-V": {"on_each_member's_sign": {"agree": 2, "disagree": 0}, "on_each_pair's_order": {"agree": 0, "disagree": 0, "too_close_to_tell": 1}, "mean_difference": -16.1, "mean_absolute_difference_as_percent_of_the_mean_size": 24.8, "mean_absolute_difference_in_changes_between_members_as_percent_of_their_mean_size": null}, "LC-ωPBE-D3(BJ) against ωB97M-V": {"on_each_member's_sign": {"agree": 2, "disagree": 0}, "on_each_pair's_order": {"agree": 0, "disagree": 0, "too_close_to_tell": 1}, "mean_difference": 3.25, "mean_absolute_difference_as_percent_of_the_mean_size": 5.0, "mean_absolute_difference_in_changes_between_members_as_percent_of_their_mean_size": null}, "ωB97M-V in C-PCM against ωB97M-V": {"on_each_member's_sign": {"agree": 2, "disagree": 0}, "on_each_pair's_order": {"agree": 0, "disagree": 0, "too_close_to_tell": 1}, "mean_difference": -17.0, "mean_absolute_difference_as_percent_of_the_mean_size": 26.3, "mean_absolute_difference_in_changes_between_members_as_percent_of_their_mean_size": null}}}, {"quantity": "the path's highest free energy above the separate reactants at 25 °C, in kJ/mol", "methods_and_checks": ["Each cluster is a free molecule, whose name gives the bond that breaks after a dash, or as atoms 1 and 2 of its SMILES, and one step's rate isn't a film's etch rate. The functionals' values are def2-TZVPD single points by PySCF 2.15.1, in SMD water unless another continuum is named, on B3LYP-D4's structures, which a learned potential proposed, and with B3LYP-D4's vibrations. Any CCSD(T) is Psi4 1.11's DLPNO, with MP2's correction to the basis limit and ωB97M-V's solvation. The separate reactants are the cluster alone, and the etchant with its waters, each at 1 mol/L but for water, which is pure. Every method's barrier is along the path whose top is the lowest found by ωB97M-V, though it may start from a minimum beside that path, and every method's highest free energy is on that same path, which needn't be the lowest by the other methods. These calculations missed their check against measurements. ωB97M-V's barriers are 13 kJ/mol (17%) off on average for molecules in water, and order 49 of 53 clearly different pairs rightly, but its differences are about as far off as the measured ones are large. Against films' etch rates it's 27 kJ/mol (30%) off for Si, Ge and their compounds, and 44 (54%) too low for metals' oxides. It orders only 24 of 35 clear pairs of films rightly, and wrongly makes nitride faster than silica in dilute HF, and Ge slower than Si in H₂O₂."], "members": [{"member": "As(OH)₂–OAs(OH)₂", "ωB97M-V": 63.3, "PBE0-D3(BJ)": 62.0, "r²SCAN-D4": 51.4, "LC-ωPBE-D3(BJ)": 67.7, "ωB97M-V in C-PCM": 51.6}, {"member": "Sb(OH)₂–OSb(OH)₂", "ωB97M-V": 66.0, "PBE0-D3(BJ)": 55.6, "r²SCAN-D4": 45.8, "LC-ωPBE-D3(BJ)": 68.1, "ωB97M-V in C-PCM": 43.7}], "agreement": {"margin": 4.0, "all methods": {"on_each_member's_sign": {"agree": 2, "disagree": 0}, "on_each_pair's_order": {"agree": 0, "disagree": 0, "too_close_to_tell": 1}}, "PBE0-D3(BJ) against ωB97M-V": {"on_each_member's_sign": {"agree": 2, "disagree": 0}, "on_each_pair's_order": {"agree": 0, "disagree": 0, "too_close_to_tell": 1}, "mean_difference": -5.85, "mean_absolute_difference_as_percent_of_the_mean_size": 9.0, "mean_absolute_difference_in_changes_between_members_as_percent_of_their_mean_size": null}, "r²SCAN-D4 against ωB97M-V": {"on_each_member's_sign": {"agree": 2, "disagree": 0}, "on_each_pair's_order": {"agree": 0, "disagree": 0, "too_close_to_tell": 1}, "mean_difference": -16.1, "mean_absolute_difference_as_percent_of_the_mean_size": 24.8, "mean_absolute_difference_in_changes_between_members_as_percent_of_their_mean_size": null}, "LC-ωPBE-D3(BJ) against ωB97M-V": {"on_each_member's_sign": {"agree": 2, "disagree": 0}, "on_each_pair's_order": {"agree": 0, "disagree": 0, "too_close_to_tell": 1}, "mean_difference": 3.25, "mean_absolute_difference_as_percent_of_the_mean_size": 5.0, "mean_absolute_difference_in_changes_between_members_as_percent_of_their_mean_size": null}, "ωB97M-V in C-PCM against ωB97M-V": {"on_each_member's_sign": {"agree": 2, "disagree": 0}, "on_each_pair's_order": {"agree": 0, "disagree": 0, "too_close_to_tell": 1}, "mean_difference": -17.0, "mean_absolute_difference_as_percent_of_the_mean_size": 26.3, "mean_absolute_difference_in_changes_between_members_as_percent_of_their_mean_size": null}}}]}